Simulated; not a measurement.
{"property": "nucleation of a metal on a surface: a small cluster, flat against heaped", "metal": "Zn", "atoms": 3, "substrate": "bare tetragonal W₂N(001), of the β-Mo₂N type", "series": ["Zn clusters on bare tetragonal W₂N(001), of the β-Mo₂N type, by the number of atoms", "Clusters of 3 atoms on bare tetragonal W₂N(001), of the β-Mo₂N type, by the metal", "Clusters of 3 Zn atoms, by the substrate"], "slab": "The slab was cut from the bulk crystal, with 4 atomic layers. The lowest 2 are held at the bulk's places. Its cell has 96 atoms. This ordered crystal is a model of the cubic phase, whose N atoms are disordered. So a structure in which the slab's atoms have moved far can count some of that gain as binding.", "method": "Plane-wave PAW DFT, with a dipole correction, a 3×3 k-mesh and 0.15 eV of Gaussian smearing, from which the energies are extrapolated to none. PBEsol (cutoff 510 eV) chose the structures. r²SCAN+rVV10 (510 eV) and RPBE (510 eV) relaxed those again wherever they give a value, with no wider search. All are on r²SCAN+rVV10's lattice. In the DFT code each final energy had a search for lower electronic states with collinear spins, which doesn't try every magnetic order. There is no spin–orbit, zero-point or thermal term, and no vibrations were calculated. The free atom is in each method's lowest state, which needn't be the real atom's.", "search": "The learned potentials PET-MAD-S v1.6.0 and PET-OMat-S v1.0.0 (with D3) and a third one relaxed 370 random, grown and altered starts, and any that split or came within 4.3 Å of its periodic image was dropped. PBEsol at 450 eV on a 2×2 k-mesh shifted off Γ began to relax 13 of their low structures, and went on with 5, of which 3 had the full settings. A potential also chose some of the relaxations' steps, but every structure here ends on DFT's own forces (at most 0.06 eV/Å, or 0.08 in the other relaxed methods).", "definitions": "A cluster is heaped if an atom sits on top of others, or stands over 1.2 Å above one and clearly further from the slab, so an upright one counts. Any other is called flat, and can be tilted, puckered or even three-dimensional. Either may be a saddle. One under which a bond of the slab has parted counts apart, as reacted. Reactions, alloying and defects weren't searched for. But for their difference, the energies are of the lower of flat and heaped, and a positive binding is a gain.", "known_errors": "This method missed our own marks against measurements. In r²SCAN+rVV10, dimers' binding on metals had a median error of 47% (0.09 eV; always guessing the measured median gives 34%), too strong in 6 of 14, with the right sign in 10 of 11 changes over 0.1 eV. Lone atoms' binding, nearly all on metals, had a median error of 26% (0.53 eV; always guessing the measured median gives 15%), too strong in 21 of 26, with the right sign in 48 of 62 changes over 0.1 eV. Whether the flat cluster of six is the lower gave the observed wetting in 50 of 59 pairs, and wrongly said 'wets' in 9 and 'does not wet' in 0, while guessing that metals alone are wetted gets 50. No nitride, silica or passivated face was among these. A search of twice the effort from another seed, on 25 random pairs of this sort, ended over 0.1 eV lower for 8 of 129 structures and as much higher for 1 (by at most 1.2 eV, or 11% of that one's binding against free atoms). It found 6 forms that the first hadn't, and missed 3. With a denser mesh (and a metal one layer thicker) or a wider sheet, the binding per atom of 12 clusters of four against free atoms moved by at most 0.09 eV (2%). Heaped less flat moved by at most 0.11 eV (10% of its mean size), but for one case whose new search missed the lowest heap, by 2.0 eV.", "doubts": ["Some of these results are doubtful; see the notes after them."], "energies_eV": {"heaped less flat, for the whole cluster (positive if flat is lower)": {"PBEsol": 1.7, "r²SCAN+rVV10": 1.74, "RPBE": 1.11}, "binding per atom, against lone adatoms": {"PBEsol": -0.08, "r²SCAN+rVV10": -0.05, "RPBE": -0.04}, "binding of the last atom, against a lone adatom": {"PBEsol": 0.34, "r²SCAN+rVV10": 0.33, "RPBE": 0.31}, "energy per atom over the bulk metal": {"PBEsol": -0.35, "r²SCAN+rVV10": -0.38, "RPBE": -0.29}, "binding per atom, against free atoms": {"PBEsol": 1.93, "r²SCAN+rVV10": 2.06, "RPBE": 1.03}}, "agreement_on_the_sign": {"heaped less flat, for the whole cluster (positive if flat is lower)": "all 3 methods agree", "binding per atom, against lone adatoms": "too close to tell, as a value is within 0.04 eV of zero"}, "structures_in_PBEsol": {"surface_cell_ang": [[12.1, 0.0], [0.0, 12.1]], "flat": {"shape": "planar", "raised_atoms": 0, "distances_between_neighbours_ang": [2.78, 2.78], "each_atom's_nearest_in_the_slab_ang": ["N 2.11", "W 2.63, W 2.67, W 2.69, W 2.76", "W 2.63, W 2.67, W 2.69, W 2.76"], "heights_over_the_clean_slab's_highest_atom_but_H_ang": [1.72, 1.37, 1.37], "largest_move_of_a_slab_atom_but_H_ang": 0.37, "bader_charge_e": -0.14, "atoms'_Hirshfeld_moments_muB": [0.0, 0.0, 0.0], "moment_of_the_cell_muB": 0.0, "work_function_eV": 4.21, "binding_within_the_cluster_lifted_off_and_frozen_eV": 0.35, "binding_of_that_frozen_cluster_to_the_slab_eV": 5.44, "distance_to_its_periodic_image_ang": 9.4, "atoms_from_its_middle_ang": ["Zn -0.85 -0.85 0.23", "Zn 1.89 -1.04 -0.12", "Zn -1.04 1.89 -0.12"], "nearest_slab_atoms_ang": ["N -1.03 -1.03 -1.86", "W 0.61 0.61 -1.71", "W 3.46 -2.52 -1.71", "W -2.52 3.45 -1.71", "W 0.45 -2.53 -1.83", "W -2.53 0.45 -1.83", "W 3.51 0.43 -1.79", "W 0.43 3.51 -1.79", "W -2.59 -2.59 -1.71", "N 2.02 -4.11 -1.52", "N -4.11 2.02 -1.52", "W 2.02 -1.00 -3.50", "W -1.00 2.02 -3.50"]}, "heaped": {"shape": "planar", "raised_atoms": 1, "distances_between_neighbours_ang": [2.48, 2.64, 2.83], "each_atom's_nearest_in_the_slab_ang": ["W 4.21", "N 2.14", "W 2.67, W 2.70, W 2.74, W 2.75"], "heights_over_the_clean_slab's_highest_atom_but_H_ang": [3.66, 1.76, 1.42], "largest_move_of_a_slab_atom_but_H_ang": 0.38, "bader_charge_e": -0.06, "atoms'_Hirshfeld_moments_muB": [0.0, 0.0, 0.0], "moment_of_the_cell_muB": 0.0, "work_function_eV": 4.15, "binding_within_the_cluster_lifted_off_and_frozen_eV": 0.51, "binding_of_that_frozen_cluster_to_the_slab_eV": 3.59, "distance_to_its_periodic_image_ang": 9.3, "atoms_from_its_middle_ang": ["Zn -0.26 0.24 1.38", "Zn 1.53 -0.15 -0.52", "Zn -1.27 -0.10 -0.86"], "nearest_slab_atoms_ang": ["N 1.67 -0.09 -2.65", "W 0.10 -1.70 -2.50", "W -2.80 1.40 -2.50", "W -2.84 -1.56 -2.57", "W 0.18 1.41 -2.65", "W 3.16 -1.57 -2.62", "W 3.23 1.45 -2.50"]}}, "lone_adatom": {"binding_against_the_free_atom_eV": {"PBEsol": 2.01, "r²SCAN+rVV10": 2.11, "RPBE": 1.08}, "in_PBEsol": {"each_atom's_nearest_in_the_slab_ang": ["W 2.65, W 2.65, W 2.69, W 2.69"], "heights_over_the_clean_slab's_highest_atom_but_H_ang": [1.33], "largest_move_of_a_slab_atom_but_H_ang": 0.07, "bader_charge_e": -0.14, "atoms'_Hirshfeld_moments_muB": [0.0], "moment_of_the_cell_muB": 0.0, "work_function_eV": 4.13}}, "free_atom's_unpaired_electrons": {"PBEsol": 0.0, "r²SCAN+rVV10": 0.0, "RPBE": 0.0}, "bulk_metal_cohesive_energy_eV": {"PBEsol": 1.58, "r²SCAN+rVV10": 1.69, "RPBE": 0.74}, "clean_slab_in_PBEsol": {"work_function_eV": 4.0}, "other_runs": "Those of the lone adatom, the clean slab and the other references are in this pair's record of two atoms, and each smaller cluster's in its own.", "notes_on_the_results": {"doubts": ["The program questioned the state or energy of the lone adatom in r²SCAN+rVV10 (unconfirmed_state) and the heaped cluster of 2 in r²SCAN+rVV10 (unconfirmed_state).", "The clean slab is magnetic in r²SCAN+rVV10, which may be an artefact, and the energies there include whatever of that magnetism the metal quenches."]}, "run_times": ["relaxations with a learned potential, and not DFT, 3 runs (99 atoms): 1 to 11 s each on one shared H100.", "search for a cluster's structures on the learned potential PET-MAD-S v1.6.0 (99 atoms): 579 s on 8 vCPUs (AMD EPYC).", "search for a cluster's structures on the learned potential PET-OMat-S v1.0.0 (99 atoms): 514 s on 8 vCPUs (AMD EPYC).", "PBEsol points of a first look at a cluster, in the DFT code, 5 runs (99 atoms): 10 to 11 s each on one H100.", "PBEsol points of a first look at a cluster (first steps chosen on PET-MAD-S v1.6.0, corrected to them), in the DFT code, 2 runs (99 atoms): 20 to 23 s each on one H100.", "PBEsol points of a first look at a cluster (first steps chosen on PET-OMat-S v1.0.0, corrected to them), in the DFT code, 6 runs (99 atoms): 16 to 19 s each on one H100.", "PBEsol points that relax a cluster, in the DFT code, 2 runs (99 atoms): 10 to 12 s each on one H100.", "PBEsol points that relax a cluster (first steps chosen on PET-OMat-S v1.0.0, corrected to them), in the DFT code, 2 runs (99 atoms): 25 to 35 s each on one H100.", "PBEsol points that relax a cluster, with the search for lower states, in the DFT code, 2 runs (99 atoms): 34 to 37 s each on one H100.", "PBEsol points that relax a cluster, with the search for lower states (first steps chosen on PET-OMat-S v1.0.0, corrected to them), in the DFT code (99 atoms): 43 s on one H100.", "r²SCAN+rVV10 points that relax a cluster, with the search for lower states (first steps chosen on PET-OMat-S v1.0.0, corrected to them), in the DFT code (99 atoms): 116 s on one H100.", "RPBE points that relax a cluster, with the search for lower states (first steps chosen on PET-OMat-S v1.0.0, corrected to them), in the DFT code (99 atoms): 48 s on one H100.", "PBEsol single points of a cluster lifted off its slab, with the search for lower states, in the DFT code, 2 runs (3 atoms): 8 s each on one H100.", "r²SCAN+rVV10 points that relax a cluster, with the search for lower states, in the DFT code (99 atoms): 118 s on one H100.", "RPBE points that relax a cluster, with the search for lower states, in the DFT code (99 atoms): 45 s on one H100."]}